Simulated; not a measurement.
{"material": "I-42d CuGaSe₂(101) on P6₃/mmc InGaO₃(11-20)", "family": "junctions of semiconductors and insulators", "design": {"substrate": "InGaO3", "film": "CuGaSe2", "fit": 1}, "method": "One abrupt interface between two stoichiometric slabs in vacuum, at 0 K, with the film strained to the substrate. Indices are on the axes of each space group's standard setting. Each crystal was relaxed beforehand in r²SCAN+rVV10 in VASP. The learned potential PET-MAD ranked its faces and endings, and with D3 chose the arrangement, and but for magnetic metals and some other magnets set the film's thinning and inner displacements and each slab's far face, which DFT holds as they are. r²SCAN+rVV10 in our DFT code (PAW, 480 eV, dipole correction) relaxed up to 6 Å on each side of the interface, and the same atoms of each slab alone, for up to three pairs of endings. The values are those of the pair with the highest work of separation less the cost of its two cuts, which is the potential's less what the bare slabs gain in DFT. Band edges are those of the unstrained bulk crystals in HSE06, plus any spin–orbit shift from r²SCAN in VASP, lined up by the atoms' potentials in each slab's middle, and followed to the interface along any field there.", "check_against_measurements": {"summary": "The valence offsets were compared with published measurements on 103 pairs, whatever face was measured, and the conduction offsets on 40, many of them derived from measured gaps. They were 0.91 and 0.93 eV off (root mean square). Half of the valence offsets were within 0.38 eV, but 19 missed by over 1 eV, and the worst by 3.9 eV. Sorted afterwards, those with a face that is said to be made neutral by a partly filled plane, or with a warning of a field, did no better than predicting no change, and those with a gap of over 6 eV were about 1.2 eV off. The work and the dipole are unchecked. About a fifth of the library was added after this comparison: most of its magnets, ordered alloys and semimetals, every crystal of over 24 atoms, and those with Pr, Nd or a noble gas.", "properties": {"valence offset": {"bar": "missed, with a mean error in a change of 0.92 eV, against a bar of 0.35 and 1.76 for predicting no change", "least_change_taken_as_resolved": "0.95 eV"}, "conduction offset": {"bar": "missed, with a mean error in a change of 0.70 eV, against a bar of 0.35 and 1.42 for predicting no change", "least_change_taken_as_resolved": "0.95 eV"}}}, "known_limit": "Our DFT code often warns that a k-mesh, which is shifted off Γ, lacks the crystal's symmetry. For 107 bulk crystals with that warning, the HSE06 gaps were within 0.1 eV of VASP's. Its effect on the slabs is untested.", "warnings": ["Nothing tests how far the two crystals would react in time, or whether this interface could be grown. Other faces, endings or oxygen contents can give very different values."], "caution": "Some of these results are doubtful; see the notes after them.", "substrate": {"formula": "InGaO3", "space_group": "P6_3/mmc", "lattice_lengths_A": [3.322, 3.322, 12.027], "face": "(11-20)", "cells_in_the_ending": 1, "outer_planes_before_relaxing": "In₂Ga₂O₆, In₂Ga₂O₆ at 1.7 Å", "on_the_relaxed_bare_face": "each element's outermost atom lies at a depth of 0.0 Å for O, 0.2 Å for In and 0.3 Å for Ga", "hse06_gap_eV": 3.3, "r2scan_rvv10_gap_without_spin_orbit_coupling_eV": 2.19, "spin_orbit_coupling_included": true, "bare_ionisation_energy_eV": 7.21, "bare_electron_affinity_eV": 3.91}, "film": {"formula": "CuGaSe2", "space_group": "I-42d", "lattice_lengths_A": [5.594, 5.594, 11.04], "face": "(101)", "cells_in_the_ending": 1, "outer_planes_before_relaxing": "Se, Ga at 0.6 Å, Se at 1.3 Å, Ga at 1.9 Å", "on_the_relaxed_bare_face": "each element's outermost atom lies at a depth of 0.0 Å for Se, 1.2 Å for Ga and 3.0 Å for Cu", "note": "The lattice lengths are the unstrained crystal's, and the bare levels the strained film's.", "hse06_gap_eV": 1.36, "r2scan_rvv10_gap_without_spin_orbit_coupling_eV": 0.59, "spin_orbit_coupling_included": true, "bare_ionisation_energy_eV": 5.62, "bare_electron_affinity_eV": 4.26}, "fit": "2 cells of CuGaSe₂(101) on 1 of InGaO₃(11-20), with [010] along [1-100], in 69.2 Å² and 190 atoms; the film is strained by +2.8% and −2.8% in the plane and −0.3% along its normal", "values": {"valence_offset_eV": 2.59, "conduction_offset_eV": 0.66, "work_of_separation_J_per_m2": 0.99, "shortest_distance_across_A": 1.79, "interface_dipole_eV": 1.0, "alignment": "staggered (type II), with the lower conduction edge in InGaO₃ and the higher valence edge in CuGaSe₂"}, "standard_errors": {"valence_offset_eV": 0.2, "conduction_offset_eV": 0.2, "interface_dipole_eV": 0.2}, "definitions": {"valence_offset_eV": "The film's valence edge less the substrate's.", "conduction_offset_eV": "The film's conduction edge less the substrate's.", "work_of_separation_J_per_m2": "The energy to part the interface into two relaxed slabs, with the film still strained.", "shortest_distance_across_A": "The shortest distance between an atom of the substrate and one of the film.", "interface_dipole_eV": "How far joining raises the film's levels against the substrate's, from where a common vacuum level puts them.", "standard_errors": "Rough allowances for tied endings, a field in a slab, charge in r²SCAN's bands or a semimetal's gap on the k-mesh. They aren't statistical, and leave out the method's own error."}, "search": ["the learned potential PET-MAD, with D3's dispersion, relaxed 32 placings of 2 pairs of endings, and has a work of separation of 1.00 J/m² for this one", "InGaO₃ ends, before relaxing and in one cell of its face, in In₂Ga₂O₆, In₂Ga₂O₆ at 1.7 Å", "CuGaSe₂ ends, before relaxing and in one cell of its face, in Se, Ga at 0.6 Å, Se at 1.3 Å, Ga at 1.9 Å"], "other_endings": ["in the same DFT with CuGaSe₂ ending in Cu, Se at 0.6 Å, Cu at 1.2 Å, Se at 1.9 Å, which ranks 0.23 J/m² behind: valence offset +1.96 eV, conduction offset +0.03 eV, dipole +0.29 eV and work of separation 0.76 J/m², with a bare ionisation energy of 5.54 eV for CuGaSe₂ and Cu–O nearest across (its joined cell's furthest atom, of Cu, moved 1.43 Å; less sure, for a rearranged joined cell)"], "bonding": "shortest distance across 1.79 Å (Ga–O, the film's atom first); contacts within 1.17 times their covalent radii and 0.7 Å of both atoms' shortest: Ga–O 2.9 per nm² at 1.79–1.94 Å, Se–In 4.3 per nm² at 2.62–2.90 Å", "structure": {"cell_A": [[5.753, 0.0, 0.0], [0.0, 12.027, 0.0], [0.0, 0.0, 56.0]], "symbols": "In In Ga Ga O O O O O O In In Ga Ga O O O O O O In In Ga Ga O O O O O O In In Ga Ga O O O O O O In In Ga Ga O O O O O O In In Ga Ga O O O O O O In In Ga Ga O O O O O O In In Ga Ga O O O O O O In In Ga Ga O O O O O O In In Ga Ga O O O O O O In In Ga Ga O O O O O O Cu Se Cu Se Ga Se Ga Se Cu Se Cu Se Ga Se Ga Se Cu Se Cu Se Ga Se Ga Se Cu Se Cu Se Ga Se Ga Se Cu Se Cu Se Ga Se Ga Se Cu Se Cu Se Ga Se Ga Se Cu Se Cu Se Ga Se Ga Se Cu Se Cu Se Ga Se Ga Se Cu Se Cu Se Ga Se Ga Se Cu Se Cu Se Ga Se Ga Se", "substrate_atoms": 110, "positions_from_the_learned_potential_A": [[5.73, 11.67, 7.1], [0.03, 5.65, 7.1], [4.19, 2.96, 7.18], [1.57, 8.97, 7.17], [0.24, 3.33, 7.0], [5.51, 9.35, 7.0], [4.14, 1.07, 6.94], [1.91, 10.85, 6.9], [1.61, 7.08, 6.94], [3.85, 4.84, 6.89], [2.87, 0.06, 8.52], [2.88, 6.08, 8.52], [1.09, 2.98, 8.63], [4.67, 9.0, 8.63], [2.98, 2.9, 8.64], [2.77, 8.91, 8.64], [0.97, 1.01, 8.54], [4.65, 10.97, 8.8], [4.79, 7.02, 8.54], [1.11, 4.96, 8.8], [5.74, 0.05, 10.31], [0.01, 6.07, 10.31], [3.88, 3.02, 10.32], [1.87, 9.03, 10.32], [0.05, 2.94, 10.26], [5.7, 8.95, 10.26], [3.82, 1.06, 10.31], [1.88, 10.99, 10.26], [1.93, 7.07, 10.31], [3.88, 4.97, 10.26], [2.88, 0.0, 11.95], [2.88, 6.01, 11.95], [0.96, 3.01, 11.95], [4.79, 9.02, 11.95], [2.88, 3.01, 11.95], [2.88, 9.02, 11.95], [0.96, 1.05, 11.95], [4.79, 10.98, 11.95], [4.79, 7.07, 11.95], [0.96, 4.96, 11.95], [5.75, 0.0, 13.61], [5.75, 6.01, 13.61], [3.84, 3.01, 13.61], [1.92, 9.02, 13.61], [5.75, 3.01, 13.61], [5.75, 9.02, 13.61], [3.84, 1.05, 13.61], [1.92, 10.98, 13.61], [1.92, 7.07, 13.61], [3.84, 4.96, 13.61], [2.88, 0.0, 15.27], [2.88, 6.01, 15.27], [0.96, 3.01, 15.27], [4.79, 9.02, 15.27], [2.88, 3.01, 15.27], [2.88, 9.02, 15.27], [0.96, 1.05, 15.27], [4.79, 10.98, 15.27], [4.79, 7.07, 15.27], [0.96, 4.96, 15.27], [5.75, 0.0, 16.93], [5.75, 6.01, 16.93], [3.84, 3.01, 16.93], [1.92, 9.02, 16.93], [5.75, 3.01, 16.93], [5.75, 9.02, 16.93], [3.84, 1.05, 16.93], [1.92, 10.98, 16.93], [1.92, 7.07, 16.93], [3.84, 4.96, 16.93], [2.88, 0.0, 18.59], [2.88, 6.01, 18.59], [0.96, 3.01, 18.59], [4.79, 9.02, 18.59], [2.88, 3.01, 18.59], [2.88, 9.02, 18.59], [0.96, 1.05, 18.59], [4.79, 10.98, 18.59], [4.79, 7.07, 18.59], [0.96, 4.96, 18.59], [5.74, 0.03, 20.24], [5.73, 6.0, 20.24], [3.84, 3.04, 20.22], [1.86, 9.05, 20.17], [5.74, 3.03, 20.24], [5.69, 8.94, 20.33], [3.83, 1.03, 20.26], [1.88, 10.98, 20.28], [1.83, 7.11, 20.13], [3.82, 5.03, 20.31], [2.86, 0.0, 21.95], [2.8, 6.32, 21.85], [0.98, 3.07, 21.88], [4.72, 8.99, 21.98], [2.88, 2.98, 21.83], [2.85, 8.81, 21.82], [0.93, 1.09, 21.97], [4.75, 10.91, 21.88], [4.79, 6.95, 22.13], [1.13, 5.04, 21.81], [0.01, 11.89, 23.51], [0.08, 5.66, 23.63], [3.89, 2.75, 23.41], [1.66, 8.99, 23.34], [5.55, 3.53, 23.29], [5.53, 9.26, 23.8], [3.95, 0.94, 23.56], [1.87, 10.79, 23.42], [1.58, 7.15, 23.46], [2.99, 3.81, 24.54], [5.08, 5.17, 48.42], [0.48, 9.94, 49.11], [1.96, 8.66, 47.83], [0.95, 6.45, 47.51], [5.25, 10.53, 47.02], [3.75, 8.74, 46.31], [5.16, 6.86, 45.69], [0.84, 11.06, 45.05], [2.31, 9.25, 44.46], [0.84, 7.46, 43.83], [2.3, 5.66, 43.21], [3.71, 9.87, 42.61], [5.16, 8.05, 41.97], [3.7, 6.23, 41.34], [2.29, 10.42, 40.72], [0.83, 8.6, 40.08], [2.31, 6.8, 39.48], [3.72, 11.02, 38.86], [5.18, 9.21, 38.24], [3.71, 7.41, 37.63], [5.16, 5.59, 36.99], [0.82, 9.78, 36.37], [2.29, 7.97, 35.74], [0.83, 6.14, 35.1], [5.18, 10.36, 34.5], [3.72, 8.56, 33.88], [5.18, 6.76, 33.26], [0.83, 10.97, 32.65], [2.28, 9.15, 32.02], [0.82, 7.33, 31.39], [2.29, 5.51, 30.77], [3.74, 9.68, 30.12], [5.3, 7.94, 29.4], [3.7, 6.14, 28.94], [2.41, 10.29, 28.22], [0.93, 8.54, 27.49], [2.3, 6.6, 27.02], [3.74, 10.84, 26.29], [5.07, 8.97, 25.64], [3.87, 6.99, 25.25], [2.21, 11.18, 48.42], [3.35, 3.92, 49.11], [4.84, 2.65, 47.83], [3.83, 0.43, 47.51], [2.38, 4.52, 47.02], [0.87, 2.73, 46.31], [2.28, 0.85, 45.69], [3.72, 5.05, 45.05], [5.18, 3.24, 44.46], [3.72, 1.45, 43.83], [5.18, 11.67, 43.21], [0.83, 3.85, 42.61], [2.28, 2.03, 41.97], [0.82, 0.21, 41.34], [5.16, 4.41, 40.72], [3.71, 2.59, 40.08], [5.18, 0.79, 39.48], [0.84, 5.0, 38.86], [2.3, 3.2, 38.24], [0.83, 1.4, 37.63], [2.28, 11.6, 36.99], [3.7, 3.77, 36.37], [5.16, 1.95, 35.74], [3.71, 0.13, 35.1], [2.31, 4.34, 34.5], [0.84, 2.55, 33.88], [2.3, 0.74, 33.26], [3.71, 4.95, 32.65], [5.16, 3.13, 32.02], [3.7, 1.31, 31.39], [5.16, 11.52, 30.77], [0.83, 3.69, 30.13], [2.26, 1.85, 29.54], [0.85, 0.01, 28.97], [5.13, 4.33, 28.33], [3.71, 2.48, 27.77], [5.1, 0.59, 27.15], [0.7, 4.9, 26.42], [2.19, 3.1, 25.96], [1.11, 0.98, 25.63]], "relaxed_positions_A": [[5.73, 11.67, 7.1], [0.03, 5.65, 7.1], [4.19, 2.96, 7.18], [1.57, 8.97, 7.17], [0.24, 3.33, 7.0], [5.51, 9.35, 7.0], [4.14, 1.07, 6.94], [1.91, 10.85, 6.9], [1.61, 7.08, 6.94], [3.85, 4.84, 6.89], [2.87, 0.06, 8.52], [2.88, 6.08, 8.52], [1.09, 2.98, 8.63], [4.67, 9.0, 8.63], [2.98, 2.9, 8.64], [2.77, 8.91, 8.64], [0.97, 1.01, 8.54], [4.65, 10.97, 8.8], [4.79, 7.02, 8.54], [1.11, 4.96, 8.8], [5.74, 0.05, 10.31], [0.01, 6.07, 10.31], [3.88, 3.02, 10.32], [1.87, 9.03, 10.32], [0.05, 2.94, 10.26], [5.7, 8.95, 10.26], [3.82, 1.06, 10.31], [1.88, 10.99, 10.26], [1.93, 7.07, 10.31], [3.88, 4.97, 10.26], [2.88, 0.0, 11.95], [2.88, 6.01, 11.95], [0.96, 3.01, 11.95], [4.79, 9.02, 11.95], [2.88, 3.01, 11.95], [2.88, 9.02, 11.95], [0.96, 1.05, 11.95], [4.79, 10.98, 11.95], [4.79, 7.07, 11.95], [0.96, 4.96, 11.95], [5.75, 0.0, 13.61], [5.75, 6.01, 13.61], [3.84, 3.01, 13.61], [1.92, 9.02, 13.61], [5.75, 3.01, 13.61], [5.75, 9.02, 13.61], [3.84, 1.05, 13.61], [1.92, 10.98, 13.61], [1.92, 7.07, 13.61], [3.84, 4.96, 13.61], [2.88, 0.0, 15.27], [2.88, 6.01, 15.27], [0.96, 3.01, 15.27], [4.79, 9.02, 15.27], [2.88, 3.01, 15.27], [2.88, 9.02, 15.27], [0.96, 1.05, 15.27], [4.79, 10.98, 15.27], [4.79, 7.07, 15.27], [0.96, 4.96, 15.27], [5.75, 0.0, 16.93], [5.75, 6.01, 16.93], [3.84, 3.01, 16.93], [1.92, 9.02, 16.93], [5.75, 3.01, 16.93], [5.75, 9.02, 16.93], [3.84, 1.05, 16.93], [1.92, 10.98, 16.93], [1.92, 7.07, 16.93], [3.84, 4.96, 16.93], [2.88, 0.0, 18.59], [2.88, 6.01, 18.59], [0.96, 3.01, 18.59], [4.79, 9.02, 18.59], [2.88, 3.01, 18.59], [2.88, 9.02, 18.59], [0.96, 1.05, 18.59], [4.79, 10.98, 18.59], [4.79, 7.07, 18.59], [0.96, 4.96, 18.59], [5.74, 0.03, 20.26], [5.73, 6.01, 20.26], [3.84, 3.03, 20.22], [1.86, 9.05, 20.19], [5.75, 3.02, 20.23], [5.69, 8.94, 20.32], [3.83, 1.03, 20.24], [1.88, 10.97, 20.26], [1.84, 7.1, 20.13], [3.82, 5.02, 20.29], [2.86, 0.01, 21.96], [2.8, 6.31, 21.86], [0.97, 3.07, 21.88], [4.73, 8.98, 21.99], [2.87, 2.96, 21.82], [2.86, 8.81, 21.82], [0.92, 1.08, 21.97], [4.75, 10.91, 21.87], [4.79, 6.94, 22.11], [1.14, 5.03, 21.81], [0.0, 11.87, 23.53], [0.09, 5.66, 23.65], [3.87, 2.76, 23.41], [1.68, 8.98, 23.36], [5.53, 3.53, 23.27], [5.55, 9.26, 23.78], [3.95, 0.95, 23.53], [1.87, 10.78, 23.4], [1.57, 7.15, 23.44], [2.94, 3.84, 24.49], [5.06, 5.19, 48.41], [0.46, 9.96, 49.09], [1.94, 8.69, 47.81], [0.93, 6.47, 47.5], [5.23, 10.56, 47.01], [3.73, 8.76, 46.29], [5.14, 6.89, 45.67], [0.82, 11.09, 45.03], [2.29, 9.28, 44.45], [0.82, 7.48, 43.82], [2.28, 5.68, 43.2], [3.69, 9.89, 42.59], [5.14, 8.07, 41.95], [3.68, 6.25, 41.33], [2.26, 10.45, 40.7], [0.81, 8.63, 40.06], [2.29, 6.83, 39.46], [3.7, 11.04, 38.84], [5.15, 9.24, 38.22], [3.69, 7.44, 37.62], [5.14, 5.61, 36.98], [0.8, 9.81, 36.35], [2.26, 7.99, 35.73], [0.81, 6.17, 35.09], [5.16, 10.38, 34.49], [3.7, 8.58, 33.86], [5.15, 6.78, 33.24], [0.81, 10.99, 32.64], [2.26, 9.17, 32.0], [0.8, 7.35, 31.38], [2.26, 5.53, 30.75], [3.72, 9.7, 30.1], [5.28, 7.96, 29.4], [3.7, 6.16, 28.91], [2.4, 10.32, 28.2], [0.92, 8.56, 27.49], [2.28, 6.62, 27.01], [3.74, 10.86, 26.25], [5.08, 8.97, 25.65], [3.84, 7.02, 25.21], [2.19, 11.21, 48.41], [3.33, 3.95, 49.09], [4.82, 2.67, 47.81], [3.81, 0.46, 47.5], [2.36, 4.54, 47.01], [0.85, 2.75, 46.29], [2.26, 0.88, 45.67], [3.69, 5.07, 45.03], [5.16, 3.26, 44.45], [3.7, 1.47, 43.82], [5.15, 11.7, 43.2], [0.81, 3.88, 42.59], [2.26, 2.06, 41.95], [0.8, 0.24, 41.33], [5.14, 4.43, 40.7], [3.69, 2.61, 40.06], [5.16, 0.81, 39.46], [0.82, 5.03, 38.84], [2.28, 3.22, 38.22], [0.81, 1.42, 37.62], [2.26, 11.63, 36.98], [3.68, 3.79, 36.35], [5.14, 1.98, 35.73], [3.69, 0.16, 35.09], [2.29, 4.37, 34.49], [0.82, 2.57, 33.86], [2.28, 0.77, 33.24], [3.69, 4.98, 32.64], [5.14, 3.16, 32.0], [3.68, 1.34, 31.38], [5.14, 11.55, 30.75], [0.82, 3.71, 30.1], [2.24, 1.87, 29.54], [0.84, 0.03, 28.95], [5.1, 4.34, 28.32], [3.69, 2.5, 27.74], [5.09, 0.6, 27.14], [0.68, 4.92, 26.39], [2.18, 3.12, 25.94], [1.12, 0.97, 25.61]], "largest_force_eV_per_A": 0.018}, "notes_on_the_results": {"warnings": ["In r²SCAN's narrower gaps the two crystals' bands overlap, so charge that passes between them may make the offsets too small.", "The joined cell has rearranged, moving an atom of O in InGaO₃ by 1.7 Å, and another search could end elsewhere.", "The crystals have begun to react or mix, and the values include that. These atoms have lost at least half of their shortest bonds to their own crystal, and are bonded to the other: 1 O of InGaO₃ (from In to Ga)."]}, "run_times": ["structure search with the learned potential PET-MAD and D3 (190 atoms): 622 s on 16 vCPUs (AMD EPYC).", "r²SCAN+rVV10 potentials and edges of a bulk crystal in our DFT code, 2 runs (8 to 10 atoms): 6 to 7 s each on 16 vCPUs (AMD EPYC).", "HSE06 band edges of a bulk crystal in our DFT code, 2 runs (8 to 10 atoms): 8 to 14 s each on 16 vCPUs (AMD EPYC).", "r²SCAN+rVV10 relaxation of a slab in our DFT code, 5 runs (80 to 190 atoms): 115 to 1,357 s each on 16 vCPUs (AMD EPYC).", "r²SCAN+rVV10 single point of a slab in our DFT code, 5 runs (80 to 190 atoms): 63 to 451 s each on 16 vCPUs (AMD EPYC, Intel Xeon)."]}